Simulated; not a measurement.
{"series": "Interstitials at the inversion domain boundary of the type IDB* on (1 0 -1 0) in wurtzite GaN", "what_changes": "the guest", "about": "These values are gathered from the members' own records, and the series may have further members that aren't given here. A pair of members is compared in the methods that have both. The methods disagree on it if two put it in opposite orders, each by more than any stated margin, and it's otherwise too close to tell if one is within that margin. Signs are counted likewise. A percentage is null where the mean size is within the margin. Agreement between methods doesn't show that they're right.", "quantities": [{"quantity": "the segregation energy on the lowest site found in the fault's own layers, in eV", "methods_and_checks": ["Each energy is against a site far from the fault, and is negative where the fault binds the guest. r²SCAN relaxed a member in the DFT code, with plane waves and PAW, and any other functional is a single point on that structure, scaled to its own volume but for HSE06 and TASK. No segregation energy has been checked against a measurement."], "members": [{"member": "interstitial H, at a charge of +1", "r2SCAN": -0.547, "HSE06": -0.544, "PBEsol": -0.546}, {"member": "interstitial Li, at a charge of +1", "r2SCAN": -0.37, "HSE06": -0.349, "PBEsol": -0.362}, {"member": "interstitial Na, at a charge of +1", "r2SCAN": -1.147, "HSE06": -1.146, "PBEsol": -1.123}, {"member": "interstitial Cu, at a charge of +1", "r2SCAN": -1.018, "HSE06": -0.944, "PBEsol": -0.952}], "agreement": {"margin": 0.01, "all methods": {"on_each_member's_sign": {"agree": 4, "disagree": 0}, "on_each_pair's_order": {"agree": 6, "disagree": 0}}, "HSE06 against r2SCAN": {"on_each_member's_sign": {"agree": 4, "disagree": 0}, "on_each_pair's_order": {"agree": 6, "disagree": 0}, "mean_difference": 0.0248, "mean_absolute_difference_as_percent_of_the_mean_size": 3.2, "mean_absolute_difference_in_changes_between_members_as_percent_of_their_mean_size": 8.5}, "PBEsol against r2SCAN": {"on_each_member's_sign": {"agree": 4, "disagree": 0}, "on_each_pair's_order": {"agree": 6, "disagree": 0}, "mean_difference": 0.0248, "mean_absolute_difference_as_percent_of_the_mean_size": 3.2, "mean_absolute_difference_in_changes_between_members_as_percent_of_their_mean_size": 7.5}}}]}